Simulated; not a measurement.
{"series": "Wet etching by HF₂⁻, with 3 further water molecules: Ge–SiH₃, with H or SiH₃ on the centre", "what_changes": "the number of SiH₃ groups on the centre", "about": "These values are gathered from the members' own records, and the series may have further members that aren't given here. A pair of members is compared in the methods that have both. The methods disagree on it if two put it in opposite orders, each by more than any stated margin, and it's otherwise too close to tell if one is within that margin. Signs are counted likewise. A percentage is null where the mean size is within the margin. Agreement between methods doesn't show that they're right.", "quantities": [{"quantity": "the free-energy barrier at 25 °C, in kJ/mol, as the largest rise from the separate reactants, their complex or an intermediate", "methods_and_checks": ["Each cluster is a free molecule, whose name gives the bond that breaks after a dash, or as atoms 1 and 2 of its SMILES, and one step's rate isn't a film's etch rate. The functionals' values are def2-TZVPD single points by PySCF 2.15.1, in SMD water unless another continuum is named, on B3LYP-D4's structures, which a learned potential proposed, and with B3LYP-D4's vibrations. Any CCSD(T) is Psi4 1.11's DLPNO, with MP2's correction to the basis limit and ωB97M-V's solvation. The separate reactants are the cluster alone, and the etchant with its waters, each at 1 mol/L but for water, which is pure. Every method's barrier is along the path whose top is the lowest found by ωB97M-V, though it may start from a minimum beside that path, and every method's highest free energy is on that same path, which needn't be the lowest by the other methods. These calculations missed their check against measurements. ωB97M-V's barriers are 13 kJ/mol (17%) off on average for molecules in water, and order 49 of 53 clearly different pairs rightly, but its differences are about as far off as the measured ones are large. Against films' etch rates it's 27 kJ/mol (30%) off for Si, Ge and their compounds, and 44 (54%) too low for metals' oxides. It orders only 24 of 35 clear pairs of films rightly, and wrongly makes nitride faster than silica in dilute HF, and Ge slower than Si in H₂O₂."], "members": [{"member": "GeH₃–SiH₃", "note": "Direct.", "ωB97M-V": 171.7, "PBE0-D3(BJ)": 170.7, "r²SCAN-D4": 165.9, "LC-ωPBE-D3(BJ)": 185.6, "CCSD(T)": 188.5, "ωB97M-V in C-PCM": 170.9}, {"member": "GeH₂(SiH₃)–SiH₃", "note": "Direct.", "ωB97M-V": 169.4, "PBE0-D3(BJ)": 172.0, "r²SCAN-D4": 164.1, "LC-ωPBE-D3(BJ)": 182.6, "CCSD(T)": 190.7, "ωB97M-V in C-PCM": 172.1}, {"member": "GeH(SiH₃)₂–SiH₃", "note": "Direct.", "ωB97M-V": 177.1, "PBE0-D3(BJ)": 181.5, "r²SCAN-D4": 171.8, "LC-ωPBE-D3(BJ)": 192.8, "ωB97M-V in C-PCM": 178.2}, {"member": "Ge(SiH₃)₃–SiH₃", "note": "Direct.", "ωB97M-V": 187.3, "PBE0-D3(BJ)": 193.8, "r²SCAN-D4": 183.5, "LC-ωPBE-D3(BJ)": 204.3, "ωB97M-V in C-PCM": 189.4}], "agreement": {"margin": 4.0, "all methods": {"on_each_member's_sign": {"agree": 4, "disagree": 0}, "on_each_pair's_order": {"agree": 5, "disagree": 0, "too_close_to_tell": 1}}, "PBE0-D3(BJ) against ωB97M-V": {"on_each_member's_sign": {"agree": 4, "disagree": 0}, "on_each_pair's_order": {"agree": 5, "disagree": 0, "too_close_to_tell": 1}, "mean_difference": 3.12, "mean_absolute_difference_as_percent_of_the_mean_size": 2.1, "mean_absolute_difference_in_changes_between_members_as_percent_of_their_mean_size": 41.1}, "r²SCAN-D4 against ωB97M-V": {"on_each_member's_sign": {"agree": 4, "disagree": 0}, "on_each_pair's_order": {"agree": 5, "disagree": 0, "too_close_to_tell": 1}, "mean_difference": -5.05, "mean_absolute_difference_as_percent_of_the_mean_size": 2.9, "mean_absolute_difference_in_changes_between_members_as_percent_of_their_mean_size": 10.2}, "LC-ωPBE-D3(BJ) against ωB97M-V": {"on_each_member's_sign": {"agree": 4, "disagree": 0}, "on_each_pair's_order": {"agree": 5, "disagree": 0, "too_close_to_tell": 1}, "mean_difference": 15.0, "mean_absolute_difference_as_percent_of_the_mean_size": 8.5, "mean_absolute_difference_in_changes_between_members_as_percent_of_their_mean_size": 22.3}, "ωB97M-V in C-PCM against ωB97M-V": {"on_each_member's_sign": {"agree": 4, "disagree": 0}, "on_each_pair's_order": {"agree": 5, "disagree": 0, "too_close_to_tell": 1}, "mean_difference": 1.27, "mean_absolute_difference_as_percent_of_the_mean_size": 0.9, "mean_absolute_difference_in_changes_between_members_as_percent_of_their_mean_size": 19.5}, "CCSD(T) against ωB97M-V": {"on_each_member's_sign": {"agree": 2, "disagree": 0}, "on_each_pair's_order": {"agree": 0, "disagree": 0, "too_close_to_tell": 1}, "mean_difference": 19.0, "mean_absolute_difference_as_percent_of_the_mean_size": 11.2, "mean_absolute_difference_in_changes_between_members_as_percent_of_their_mean_size": null}}}, {"quantity": "the path's highest free energy above the separate reactants at 25 °C, in kJ/mol", "methods_and_checks": ["Each cluster is a free molecule, whose name gives the bond that breaks after a dash, or as atoms 1 and 2 of its SMILES, and one step's rate isn't a film's etch rate. The functionals' values are def2-TZVPD single points by PySCF 2.15.1, in SMD water unless another continuum is named, on B3LYP-D4's structures, which a learned potential proposed, and with B3LYP-D4's vibrations. Any CCSD(T) is Psi4 1.11's DLPNO, with MP2's correction to the basis limit and ωB97M-V's solvation. The separate reactants are the cluster alone, and the etchant with its waters, each at 1 mol/L but for water, which is pure. Every method's barrier is along the path whose top is the lowest found by ωB97M-V, though it may start from a minimum beside that path, and every method's highest free energy is on that same path, which needn't be the lowest by the other methods. These calculations missed their check against measurements. ωB97M-V's barriers are 13 kJ/mol (17%) off on average for molecules in water, and order 49 of 53 clearly different pairs rightly, but its differences are about as far off as the measured ones are large. Against films' etch rates it's 27 kJ/mol (30%) off for Si, Ge and their compounds, and 44 (54%) too low for metals' oxides. It orders only 24 of 35 clear pairs of films rightly, and wrongly makes nitride faster than silica in dilute HF, and Ge slower than Si in H₂O₂."], "members": [{"member": "GeH₃–SiH₃", "ωB97M-V": 171.7, "PBE0-D3(BJ)": 170.7, "r²SCAN-D4": 165.9, "LC-ωPBE-D3(BJ)": 185.6, "CCSD(T)": 188.5, "ωB97M-V in C-PCM": 170.9}, {"member": "GeH₂(SiH₃)–SiH₃", "ωB97M-V": 169.4, "PBE0-D3(BJ)": 172.0, "r²SCAN-D4": 164.1, "LC-ωPBE-D3(BJ)": 182.6, "CCSD(T)": 190.7, "ωB97M-V in C-PCM": 172.1}, {"member": "GeH(SiH₃)₂–SiH₃", "ωB97M-V": 177.1, "PBE0-D3(BJ)": 181.5, "r²SCAN-D4": 171.8, "LC-ωPBE-D3(BJ)": 192.8, "ωB97M-V in C-PCM": 178.2}, {"member": "Ge(SiH₃)₃–SiH₃", "ωB97M-V": 187.3, "PBE0-D3(BJ)": 193.8, "r²SCAN-D4": 183.5, "LC-ωPBE-D3(BJ)": 204.3, "ωB97M-V in C-PCM": 189.4}], "agreement": {"margin": 4.0, "all methods": {"on_each_member's_sign": {"agree": 4, "disagree": 0}, "on_each_pair's_order": {"agree": 5, "disagree": 0, "too_close_to_tell": 1}}, "PBE0-D3(BJ) against ωB97M-V": {"on_each_member's_sign": {"agree": 4, "disagree": 0}, "on_each_pair's_order": {"agree": 5, "disagree": 0, "too_close_to_tell": 1}, "mean_difference": 3.12, "mean_absolute_difference_as_percent_of_the_mean_size": 2.1, "mean_absolute_difference_in_changes_between_members_as_percent_of_their_mean_size": 41.1}, "r²SCAN-D4 against ωB97M-V": {"on_each_member's_sign": {"agree": 4, "disagree": 0}, "on_each_pair's_order": {"agree": 5, "disagree": 0, "too_close_to_tell": 1}, "mean_difference": -5.05, "mean_absolute_difference_as_percent_of_the_mean_size": 2.9, "mean_absolute_difference_in_changes_between_members_as_percent_of_their_mean_size": 10.2}, "LC-ωPBE-D3(BJ) against ωB97M-V": {"on_each_member's_sign": {"agree": 4, "disagree": 0}, "on_each_pair's_order": {"agree": 5, "disagree": 0, "too_close_to_tell": 1}, "mean_difference": 15.0, "mean_absolute_difference_as_percent_of_the_mean_size": 8.5, "mean_absolute_difference_in_changes_between_members_as_percent_of_their_mean_size": 22.3}, "ωB97M-V in C-PCM against ωB97M-V": {"on_each_member's_sign": {"agree": 4, "disagree": 0}, "on_each_pair's_order": {"agree": 5, "disagree": 0, "too_close_to_tell": 1}, "mean_difference": 1.27, "mean_absolute_difference_as_percent_of_the_mean_size": 0.9, "mean_absolute_difference_in_changes_between_members_as_percent_of_their_mean_size": 19.5}, "CCSD(T) against ωB97M-V": {"on_each_member's_sign": {"agree": 2, "disagree": 0}, "on_each_pair's_order": {"agree": 0, "disagree": 0, "too_close_to_tell": 1}, "mean_difference": 19.0, "mean_absolute_difference_as_percent_of_the_mean_size": 11.2, "mean_absolute_difference_in_changes_between_members_as_percent_of_their_mean_size": null}}}]}